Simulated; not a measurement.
{"formula": "K6CaCl8", "space_group": "Fm-3m", "property": "orbital make-up of the electronic states", "method": {"name": "r²SCAN+rVV10, with Löwdin's projections of the states", "program": "our DFT code", "known_error": "In our tests on 61 crystals, our DFT code and VASP agreed within 0.05 eV on a centre and 1 point on a share nine times in ten, but another choice of orbitals often changes a share by 10 to 60% of itself, and typically moves a centre by 0.1 eV, or by 0.3 for an early metal's d and 0.7 for a metal's p."}, "notes": ["Our DFT code projects the states on free atoms' orbitals, made orthogonal by Löwdin's method, and our own script averages over energy, so counts and shares are approximate.", "A shell's centre is the mean energy of the middle 80% of its filled states, over all its element's atoms, and its marks are the means around their 10% and 90% points. Its count includes its share of the bonds, so a formally empty shell has one too.", "Energies are from the valence-band top, and states are counted down to −17 eV. A shell may have gaps between its marks, so its centre is a mean and needn't be a level. Weight in a distant band can pull a mark far out, and the centre too.", "The shares of the highest filled and the lowest empty state are means over any states that are degenerate with them. Those within 0.3 eV can differ, since a flatter band nearby can outweigh that state.", "The empty d shell of Ca is projected on for the shares, and not for the counts.", "The d shell of Ca is wide enough to take in part of the neighbours' states, so its weight in the filled states can be too high.", "The remaining notes are on the crystal's structure and ground state.", "The gap of a halide in r²SCAN+rVV10 is typically 25 to 35% too narrow, by our tests."], "caution": "Some of these results are doubtful; see the notes after them.", "values": {"filled_shells": {"K 3p": {"electrons_per_atom": 6.0, "centre_eV": -10.77, "lower_mark_eV": -10.9, "upper_mark_eV": -10.6}, "Cl 3p": {"electrons_per_atom": 5.8, "centre_eV": -0.51, "lower_mark_eV": -1.0, "upper_mark_eV": -0.1}}, "shares_within_0.3_eV_of_the_valence_band_top_percent": {"Cl 3p": 98, "the rest": 2}, "shares_within_0.3_eV_of_the_conduction_band_bottom_percent": {"Cl 3p": 2, "the rest": 98}, "shares_of_the_highest_filled_state_percent": {"Cl 3p": 99, "the rest": 1}, "shares_of_the_lowest_empty_state_percent": {"the rest": 100}}, "structure": {"cell": {"a": 12.403}, "sites": [["K", "24d", 0, 0.25, 0.25], ["Ca", "4a", 0, 0, 0], ["Cl", "8c", 0.25, 0.25, 0.25], ["Cl", "24e", 0.2213, 0, 0]], "relaxed_in": "r²SCAN+rVV10", "starting_structure": "a guess, made by putting other elements into another crystal's structure, and relaxing or resizing it with learned potentials"}, "ground_state": {"method": "r²SCAN+rVV10", "program": "our DFT code", "energy_above_hull_meV_per_atom": 9, "magnetic_order": "none"}, "notes_on_the_results": {"notes": ["The highest energy at which K 3p holds most of the states is −10.51 eV, and the next band begins 9.05 eV above that.", "The rest of the states lies in shells that aren't named, such as most elements' outer s, or in no orbital, as between the atoms. At the conduction-band bottom it is so large that the named shells are a poor description. Most metals' empty p shells aren't projected on, so their neighbours' counts and shares take in part of that weight."]}, "run_times": {"this_property": ["Our DFT code, r²SCAN+rVV10 single point with density of states, 2 runs (15 atoms, 4×4×4 k-mesh, 8×8×8 k-mesh for the density of states): 17 to 28 s each on 16 vCPUs (Intel Xeon).", "Of these, the runs added for the analysis of the shells (methods run: r²SCAN+rVV10) used 7.5 vCPU-minutes.", "Of these, the runs added for the analysis of the band edges (methods run: r²SCAN+rVV10) used 4.5 vCPU-minutes.", "A calculation may also rest on runs that weren't added for it."]}}